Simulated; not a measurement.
{"series": "Adsorption of compounds of Al on Ge(100)-(2×1), with one H on each dimer atom, beyond DFT", "what_changes": "the ligands", "about": "These values are gathered from the members' own records, and the series may have further members that aren't given here. A pair of members is compared in the methods that have both. The methods disagree on it if two put it in opposite orders, each by more than any stated margin, and it's otherwise too close to tell if one is within that margin. Signs are counted likewise. A percentage is null where the mean size is within the margin. Agreement between methods doesn't show that they're right.", "quantities": [{"quantity": "adsorption energy, in eV", "methods_and_checks": ["Plane-wave PAW DFT, with one adsorbate in a periodic slab's cell. A learned potential proposed the poses, r²SCAN+rVV10 relaxed the best, and the other functionals took its lowest structure, which they relaxed again on metals and left as it was elsewhere, so another form may be lower in them. Each value is for the lowest structure found in which the adsorbate stays whole, counted from the clean slab and the free adsorbate, and is negative for binding. A member that reacted in every start, or in effect in its lowest structure, is missing. Reactions weren't searched for and no barrier was calculated, so a member with no remark on a lower product may be only metastable too. Members can also differ in their cell, as each one's coverage shows, and unlike surfaces in their slab's thickness and in how fully they're ended. The methods beyond DFT are single points on r²SCAN+rVV10's structures. The RPA takes the whole slab and PBEsol's orbitals, and rSE adds renormalised single excitations. A CCSD(T)-corrected value is RPA+rSE's on the slab, or failing that r²SCAN+rVV10's, plus CCSD(T)'s difference from it on a capped cluster."], "members": [{"member": "AlCl3", "note": "0.8 per nm²; Al bonded to the surface's H at 1.78 Å; counted from the monomer, though its vapour can be largely dimers; in r²SCAN+rVV10 its class is unchecked against measurements; in RPA+rSE its class is unchecked against measurements", "RPA+rSE": -0.9, "RPA": -0.75, "r²SCAN+rVV10": -0.87, "rev-vdW-DF2": -0.79, "RPBE-D3": -0.8, "HSE06-D3": -1.05, "ωB97M-V": -0.91}, {"member": "AlMe2Cl", "note": "0.8 per nm²; Al partly bonded to the surface's H at 1.90 Å; counted from the monomer, though its vapour can be largely dimers; in r²SCAN+rVV10 its class is unchecked against measurements; in RPA+rSE its class is unchecked against measurements", "RPA+rSE": -0.7, "RPA": -0.55, "r²SCAN+rVV10": -0.68, "rev-vdW-DF2": -0.6, "RPBE-D3": -0.6, "HSE06-D3": -0.82, "ωB97M-V": -0.72}, {"member": "AlMe3", "note": "0.8 per nm²; Al partly bonded to the surface's H at 1.98 Å; counted from the monomer, though its vapour can be largely dimers; in r²SCAN+rVV10 its class is unchecked against measurements; in RPA+rSE its class is unchecked against measurements", "RPA+rSE": -0.6, "RPA": -0.45, "r²SCAN+rVV10": -0.58, "rev-vdW-DF2": -0.51, "RPBE-D3": -0.5, "HSE06-D3": -0.71, "ωB97M-V": -0.62}], "agreement": {"margin": 0.05, "all methods": {"on_each_member's_sign": {"agree": 3, "disagree": 0}, "on_each_pair's_order": {"agree": 3, "disagree": 0}}, "RPA against RPA+rSE": {"on_each_member's_sign": {"agree": 3, "disagree": 0}, "on_each_pair's_order": {"agree": 3, "disagree": 0}, "mean_difference": 0.15, "mean_absolute_difference_as_percent_of_the_mean_size": 20.5, "mean_absolute_difference_in_changes_between_members_as_percent_of_their_mean_size": 0.0}, "r²SCAN+rVV10 against RPA+rSE": {"on_each_member's_sign": {"agree": 3, "disagree": 0}, "on_each_pair's_order": {"agree": 3, "disagree": 0}, "mean_difference": 0.0233, "mean_absolute_difference_as_percent_of_the_mean_size": 3.2, "mean_absolute_difference_in_changes_between_members_as_percent_of_their_mean_size": 3.3}, "rev-vdW-DF2 against RPA+rSE": {"on_each_member's_sign": {"agree": 3, "disagree": 0}, "on_each_pair's_order": {"agree": 3, "disagree": 0}, "mean_difference": 0.1, "mean_absolute_difference_as_percent_of_the_mean_size": 13.6, "mean_absolute_difference_in_changes_between_members_as_percent_of_their_mean_size": 6.7}, "RPBE-D3 against RPA+rSE": {"on_each_member's_sign": {"agree": 3, "disagree": 0}, "on_each_pair's_order": {"agree": 3, "disagree": 0}, "mean_difference": 0.1, "mean_absolute_difference_as_percent_of_the_mean_size": 13.6, "mean_absolute_difference_in_changes_between_members_as_percent_of_their_mean_size": 0.0}, "HSE06-D3 against RPA+rSE": {"on_each_member's_sign": {"agree": 3, "disagree": 0}, "on_each_pair's_order": {"agree": 3, "disagree": 0}, "mean_difference": -0.127, "mean_absolute_difference_as_percent_of_the_mean_size": 17.3, "mean_absolute_difference_in_changes_between_members_as_percent_of_their_mean_size": 13.3}, "ωB97M-V against RPA+rSE": {"on_each_member's_sign": {"agree": 3, "disagree": 0}, "on_each_pair's_order": {"agree": 3, "disagree": 0}, "mean_difference": -0.0167, "mean_absolute_difference_as_percent_of_the_mean_size": 2.3, "mean_absolute_difference_in_changes_between_members_as_percent_of_their_mean_size": 3.3}}}]}